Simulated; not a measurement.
{"formula": "YZr2Rh2", "space_group": "I4/mmm", "property": "orbital make-up of the electronic states", "method": {"name": "r²SCAN, with Löwdin's projections of the states", "program": "our DFT code", "known_error": "In our tests on 61 crystals, our DFT code and VASP agreed within 0.05 eV on a centre and 1 point on a share nine times in ten, but another choice of orbitals often changes a share by 10 to 60% of itself, and typically moves a centre by 0.1 eV, or by 0.3 for an early metal's d and 0.7 for a metal's p."}, "notes": ["Our DFT code projects the states on free atoms' orbitals, made orthogonal by Löwdin's method, and our own script averages over energy, so counts and shares are approximate.", "A shell's centre is the mean energy of the middle 80% of its filled states, over all its element's atoms, and its marks are the means around their 10% and 90% points. Its count includes its share of the bonds, so a formally empty shell has one too.", "Energies are from the Fermi level, and states are counted down to −12 eV, or −17 for Y 4d and Zr 4d. A shell may have gaps between its marks, so its centre is a mean and needn't be a level. Weight in a distant band can pull a mark far out, and the centre too.", "Densities of states are of both spins, and are converged to about 5%, except beside narrow peaks and in dips. Those at the Fermi level are averaged over about 0.1 eV, so beside a steep edge they take in its tail.", "The rest of the states lies in shells that aren't named, such as most elements' outer s, or in no orbital, as between the atoms. Most metals' empty p shells aren't projected on, so their neighbours' counts and shares take in part of that weight.", "The d shell of Y is wide enough to take in part of the neighbours' states, so its weight in the filled states and at the Fermi level can be too high."], "values": {"filled_shells": {"Y 4d": {"electrons_per_atom": 1.8, "centre_eV": -1.81, "lower_mark_eV": -3.6, "upper_mark_eV": -0.2}, "Zr 4d": {"electrons_per_atom": 3.0, "centre_eV": -2.1, "lower_mark_eV": -3.8, "upper_mark_eV": -0.3}, "Rh 4d": {"electrons_per_atom": 8.3, "centre_eV": -2.92, "lower_mark_eV": -3.9, "upper_mark_eV": -1.7}}, "states_at_the_fermi_level_per_eV_per_atom": 0.69, "mean_states_per_eV_per_atom_in_ranges_from_the_fermi_level": {"−1.5 to 0 eV": 0.71, "−0.3 to 0 eV": 0.93, "0 to 0.3 eV": 0.59, "0 to 1.5 eV": 0.77}, "shares_at_the_fermi_level_percent": {"Zr 4d": 48, "Y 4d": 25, "Rh 4d": 12, "the rest": 15}, "states_at_the_fermi_level_per_eV_per_atom_of_its_element": {"Y 4d": 0.86, "Zr 4d": 0.83, "Rh 4d": 0.2}}, "structure": {"cell": {"a": 4.52, "c": 10.699}, "sites": [["Y", "2a", 0, 0, 0], ["Zr", "4d", 0, 0.5, 0.25], ["Rh", "4e", 0, 0, 0.3812]], "relaxed_in": "r²SCAN", "starting_structure": "a guess, made by putting other elements into a known structure and scaling its cell"}, "ground_state": {"method": "r²SCAN", "program": "our DFT code", "energy_above_hull_meV_per_atom": 92, "magnetic_order": "none"}, "notes_on_the_results": {"notes": ["Within 1.5 eV of the Fermi level the density of states, per eV and atom and averaged over about 0.1 eV, is highest (1.25) at +1.35 eV. Within 1.5 eV of the Fermi level it is lowest (0.39) at −0.70 eV."]}, "run_times": {"this_property": ["Our DFT code, r²SCAN single point with density of states (5 atoms, 9×9×9 k-mesh, 16×16×16 k-mesh for the density of states): 32 s on 4 vCPUs (AMD EPYC)."]}}